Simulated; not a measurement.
{"formula": "Hf6Al6N", "space_group": "Fd-3m", "property": "Bader charges", "method": {"name": "r²SCAN, with Bader's analysis of the density", "program": "our DFT code", "known_error": "In our tests on over 100 crystals, our DFT code's and VASP's mean charges of an element differed by 0.01 e in the median, and by about 0.3 e at most, in perchlorates, where our DFT code's match a calculation with all the electrons."}, "notes": ["Sites are numbered by element in the order of the structure's list, and are given only where an element's atoms differ by 0.05 e or more.", "A Bader charge is not an oxidation state: in a salt it's usually smaller, and in an alloy it also counts how the atoms share the space.", "Our own script averages the atoms' charges, and gives any maximum of the density on a bond between two like atoms of a non-metal or metalloid to those atoms.", "Electrons between the atoms, as in an electride, count as an atom's unless the density has a maximum there.", "The values leave out spin–orbit coupling."], "structure": {"origin_choice": 2, "cell": {"a": 12.122}, "sites": [["Hf", "48f", 0.4357, 0.125, 0.125], ["Al", "16c", 0, 0, 0], ["Al", "32e", 0.2116, 0.2116, 0.2116], ["N", "8b", 0.375, 0.375, 0.375]], "relaxed_in": "r²SCAN", "starting_structure": "a guess, made by putting other elements into another crystal's structure, and relaxing or resizing it with learned potentials"}, "values": {"mean_charges_e": {"Hf": 0.99, "Al": -0.67, "N": -1.94}, "charges_of_unlike_sites_e": {"Al1": -0.61, "Al2": -0.7}, "mean_basin_volumes_Å3": {"Hf": 17.0, "Al": 18.1, "N": 12.3}}, "ground_state": {"method": "r²SCAN", "program": "our DFT code", "energy_above_hull_meV_per_atom": 10, "magnetic_order": "none"}, "run_times": {"this_property": ["Our DFT code, r²SCAN single point with Bader charges (26 atoms, 6×6×6 k-mesh): 27 s on 16 vCPUs (AMD EPYC)."]}}